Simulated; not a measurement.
{"property": "local vibrational modes of a defect", "host": "α-Al₂O₃", "formula": "Al2O3", "defect": "Mg on a site of Al paired with N on a site of O", "symbol": "Mg_Al–N_O", "charge": "+1", "space_group_of_the_host": "R-3c", "series": ["Local modes of N on a site of O paired with another defect, in α-Al₂O₃", "Local modes of Mg_Al–N_O in α-Al₂O₃, by charge", "Local modes of Mg_Al–N_O(+1) across hosts"], "method": "Every value is calculated by DFT, and not measured, in the plane-wave PAW program VASP 6.6.1, and is in the meta-GGA r²SCAN unless it's under another method's name. The cell has 80 sites, on the lattice of r²SCAN in our DFT code, with one mean-value k-point, a cutoff of 500 eV and the PAW files Al, Mg, N_GW_new and O_GW_new. Its charge has a uniform background, and its forces no correction for that. Each run began with a rough one in PBEsol, from neutral atoms, whose mismatch in charge can set off a BRMIX warning there. The form and spin that it starts from were the lowest at this charge in HSE06, in a search of many sites, shapes and spins in our DFT code, on an earlier build, in which this charge is stable for some Fermi levels. That leaves out states whose carrier spreads into the host's bands. Such a search misses a lower form in about 4% of cases. r²SCAN relaxed that start, and moved each light atom (N#1 and Mg#2) by ±0.02 Å along three axes. The other force constants began as the perfect supercell's in r²SCAN, with guessed springs for new bonds. Those that a local mode needs were then calculated, by further moves along it, until at least 95% of it lay along calculated moves. That analysis is by our own code. To compare methods, the screened hybrid HSE06 and the GGAs PBEsol and RPBE were each set to relax the defect in that cell, and to move it there along the highest of those modes, up to three (only the highest of a degenerate set), allowing for a small change in their shape. All keep that one lattice. Each method's own would change its values. There is no dispersion term, spin–orbit coupling, temperature or zero-point expansion of the lattice.", "lab_check": "For modes of heavier atoms, r²SCAN passed a check against 45 measured lines in semiconductors, with none in an oxide. It found no mode for one. Its harmonic values of the rest were 2.0% off on average and 9% at worst, and its changes between defects in one host were 8% off, with the right sign in 269 of the 270 that were over 3%. HSE06 was about 2% off, and PBEsol and RPBE 3 to 4% too low. Over both H and heavier atoms, 45 isotope shifts were 4.6% off. Most of the measured lines were read in abstracts, reviews and tables, and no mode in a gap of the host's bands was among them.", "known_error": "In 95 defects in oxides, nitrides and other crystals with wide gaps, a cell of about twice this size changed local modes by 0.5% on average and 2.6% at most, but for one that relaxed otherwise. A 2×2×2 k-mesh changed those of about 120 defects by 0.2% on average and 3% at most. Harder PAW files at 950 eV changed 115 defects' modes by 0.5% on average and 7% at most. Moving every atom changed three defects' by at most 0.2%. A mode near a band's edge can count as local in one cell and not in another, and one can be missed if it's weakly localised, above all in a gap, or if it lies mostly on a displaced neighbour. Under 1,000 cm⁻¹ HSE06's values, which come from its forces, are now and then rough. ", "definitions": "A local mode here lies outside the perfect crystal's phonon bands (over 1% above their top, or in a gap and 2.5% clear of them), and has at least 30% of its kinetic energy on the light atoms and their neighbours. The defect's other atoms may have modes of their own, which are given apart, and only where they were calculated and lie over 2% above the bands. The point group is that of the atoms within about 3 Å of the defect, to 0.05 Å. Modes that it makes degenerate are given as one, at their mean, since the cell's shape and its k-points can split them, and can lower the point group too. Wavenumbers are harmonic unless they're called anharmonic, and are for each element's commonest isotope. Whether a mode shows in infrared absorption or Raman scattering isn't calculated. A light atom's force constants and own wavenumbers are with every other atom held, along its three principal axes, and aren't lines of a spectrum. Its quartiles are those of the wavenumbers among which its kinetic energy along that axis is shared once all atoms move. Inside the host's bands these are rough, since they rest mostly on the perfect crystal's force constants, and are no sharp lines. A small v is a vacancy.", "notes": ["In the search this charge was stable over less than 0.15 eV of Fermi levels in HSE06, so it may not occur in equilibrium."], "structure_in_r²SCAN": {"shape": "One N lies 0.66 Å from a 4-fold site of O, with 1 O at 1.45 Å, 2 Al at 1.92 to 2.07 Å and 1 Mg at 2.13 Å. One Mg lies on a 6-fold site of Al, with 5 O at 1.85 to 2.21 Å and 1 N at 2.13 Å. Those two atoms are 2.13 Å apart. Of the host's other atoms, these have drawn apart: O–Al from 1.97 to 2.86 Å.", "point_group": "C1", "atoms_Å": {"N#1": "0.000 0.000 0.000", "Mg#2": "1.801 0.595 -0.969", "O#3": "0.476 -0.809 -1.110", "O#4": "3.485 0.548 -1.738", "Al#5": "-0.777 -1.113 1.359", "O#6": "0.646 1.907 -1.772", "O#7": "2.416 1.665 0.552", "Al#8": "-0.758 1.854 -0.506", "O#9": "2.405 -0.872 0.572"}, "largest_force_left_eV/Å": 0.005}, "electrons_in_r²SCAN": {"net_spin_μB": 1, "moments_in_the_atoms'_spheres_μB": {"N#1": 0.57, "O#3": 0.06}, "least_gap_within_one_spin_at_the_k_point_eV": 1.89, "energies_of_other_net_spins_above_it_unrelaxed_eV": {"3 μB": 4.8}}, "top_of_the_host's_phonon_bands_in_r²SCAN": "877 cm⁻¹, from the force constants of a perfect cell of 190 sites. Those lack the long-range field of the longest longitudinal optical waves, which may lie higher, or in a gap. Without that field a gap among the optical bands can also close, and a mode in it then isn't listed.", "local_modes": [{"r²SCAN_wavenumber_cm⁻¹": 889, "degeneracy": 1, "lies": "1% above the host's phonon bands, but so near them that the longest longitudinal optical waves, which the cell lacks, may reach it", "motion": "It mainly stretches O#3–N#1.", "shares_of_its_kinetic_energy": {"N#1": 0.48, "O#3": 0.29, "Al#5": 0.04, "Mg#2": 0.03}, "moves_for_a_longest_of_1": {"N#1": "-0.42 0.17 0.89", "Mg#2": "0.17 0.09 -0.01", "O#3": "0.11 -0.44 -0.57", "O#4": "-0.14 -0.02 0.05", "Al#5": "0.04 0.15 -0.12", "O#6": "0.05 0.09 -0.14", "O#9": "0.01 -0.06 -0.04"}, "changes_of_bonds_with_those_moves": {"N#1–O#3": 1.63, "N#1–Al#5": -0.88, "N#1–Al#8": -0.13, "N#1–Mg#2": 0.88, "Mg#2–O#4": -0.3, "Mg#2–O#6": 0.13, "Mg#2–O#3": 0.46, "Mg#2–O#7": -0.1}, "direction_of_N#1's_move": "27° from the c axis", "isotopes_in_r²SCAN": [{"change": "¹⁵N in place of ¹⁴N at N#1", "no_value": "It then mixes with other modes, or no longer counts as local."}, {"change": "²⁶Mg in place of ²⁴Mg at Mg#2", "wavenumber_cm⁻¹": 888, "shift_cm⁻¹": -0.9}, {"change": "¹⁸O in place of ¹⁶O at O#3", "no_value": "It then mixes with other modes, or no longer counts as local."}], "by_method_cm⁻¹": {"r²SCAN": 889, "HSE06": 985, "PBEsol": 894, "RPBE": 866}, "methods'_range_as_%_of_their_mean": 13.1}], "light_atoms_in_r²SCAN": [{"atom": "N#1", "neighbours_Å": {"O#3": 1.454, "Al#5": 1.921, "Al#8": 2.066, "Mg#2": 2.13}, "principal_axes": [{"axis": "0.44 0.15 -0.89", "force_constant_eV/Å²": 27.9, "own_wavenumber_cm⁻¹": 737, "quartiles_cm⁻¹": [540, 820, 890]}, {"axis": "0.11 -0.99 -0.11", "force_constant_eV/Å²": 20.0, "own_wavenumber_cm⁻¹": 623, "quartiles_cm⁻¹": [370, 700, 740]}, {"axis": "0.89 0.05 0.45", "force_constant_eV/Å²": 11.5, "own_wavenumber_cm⁻¹": 472, "quartiles_cm⁻¹": [380, 460, 550]}]}, {"atom": "Mg#2", "neighbours_Å": {"O#4": 1.852, "O#6": 1.923, "O#3": 1.936, "O#7": 1.958, "N#1": 2.13, "O#9": 2.212}, "principal_axes": [{"axis": "-0.96 -0.26 0.13", "force_constant_eV/Å²": 29.1, "own_wavenumber_cm⁻¹": 574, "quartiles_cm⁻¹": [350, 570, 700]}, {"axis": "0.17 -0.86 -0.48", "force_constant_eV/Å²": 14.7, "own_wavenumber_cm⁻¹": 408, "quartiles_cm⁻¹": [240, 330, 490]}, {"axis": "-0.24 0.44 -0.87", "force_constant_eV/Å²": 12.0, "own_wavenumber_cm⁻¹": 369, "quartiles_cm⁻¹": [220, 290, 410]}]}], "bonds_by_method_Å": {"N#1–O#3": {"r²SCAN": 1.454, "HSE06": 1.415, "PBEsol": 1.439, "RPBE": 1.464}, "mean from Mg#2 to O#4 and O#6": {"r²SCAN": 1.887, "HSE06": 1.886, "PBEsol": 1.886, "RPBE": 1.884}}, "host_crystal": {"primitive_cell_Å": ["-4.7596 0.0000 0.0000", "2.3798 -4.1219 0.0000", "-2.3798 1.3740 4.3321"], "supercell_matrices": {"80 sites": [[-2, -2, 0], [-2, 0, 0], [0, 0, -2]]}}, "run_times": ["r²SCAN relaxation, force constants and local modes, in VASP, in the small cell (80 atoms): 2,750 s on 16 vCPUs (AMD EPYC).", "HSE06 relaxation and displacements, in VASP, in the small cell (80 atoms): 1,510 s on 32 vCPUs (AMD EPYC).", "PBEsol relaxation and displacements, in VASP, in the small cell (80 atoms): 335 s on 16 vCPUs (AMD EPYC).", "RPBE relaxation and displacements, in VASP, in the small cell (80 atoms): 387 s on 16 vCPUs (AMD EPYC).", "r²SCAN single point at another spin, in VASP, in the small cell (80 atoms): 144 s on 16 vCPUs (AMD EPYC)."]}